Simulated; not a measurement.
{"material": "Fm-3m SnF₃(111) on Fm-3m Mg₂Sn(111)", "family": "junctions of semiconductors and insulators", "design": {"substrate": "Mg2Sn", "film": "SnF3", "fit": 1}, "method": "One abrupt interface between two stoichiometric slabs in vacuum, at 0 K, with the film strained to the substrate. Indices are on the axes of each space group's standard setting. Each crystal was relaxed beforehand in r²SCAN+rVV10 in VASP. The learned potential PET-MAD ranked its faces and endings, and with D3 chose the arrangement, and but for magnetic metals and some other magnets set the film's thinning and inner displacements and each slab's far face, which DFT holds as they are. r²SCAN+rVV10 in our DFT code (PAW, 480 eV, dipole correction) relaxed up to 6 Å on each side of the interface, and the same atoms of each slab alone, for up to three pairs of endings. The values are those of the pair with the highest work of separation less the cost of its two cuts, which is the potential's less what the bare slabs gain in DFT. Band edges are those of the unstrained bulk crystals in HSE06, plus any spin–orbit shift from r²SCAN in VASP, lined up by the atoms' potentials in each slab's middle, and followed to the interface along any field there.", "check_against_measurements": {"summary": "The valence offsets were compared with published measurements on 103 pairs, whatever face was measured, and the conduction offsets on 40, many of them derived from measured gaps. They were 0.91 and 0.93 eV off (root mean square). Half of the valence offsets were within 0.38 eV, but 19 missed by over 1 eV, and the worst by 3.9 eV. Sorted afterwards, those with a face that is said to be made neutral by a partly filled plane, or with a warning of a field, did no better than predicting no change, and those with a gap of over 6 eV were about 1.2 eV off. The work and the dipole are unchecked. About a fifth of the library was added after this comparison: most of its magnets, ordered alloys and semimetals, every crystal of over 24 atoms, and those with Pr, Nd or a noble gas.", "properties": {"valence offset": {"bar": "missed, with a mean error in a change of 0.92 eV, against a bar of 0.35 and 1.76 for predicting no change", "least_change_taken_as_resolved": "0.95 eV"}, "conduction offset": {"bar": "missed, with a mean error in a change of 0.70 eV, against a bar of 0.35 and 1.42 for predicting no change", "least_change_taken_as_resolved": "0.95 eV"}}}, "known_limit": "Our DFT code often warns that a k-mesh, which is shifted off Γ, lacks the crystal's symmetry. For 107 bulk crystals with that warning, the HSE06 gaps were within 0.1 eV of VASP's. Its effect on the slabs is untested.", "warnings": ["Nothing tests how far the two crystals would react in time, or whether this interface could be grown. Other faces, endings or oxygen contents can give very different values."], "caution": "Some of these results are doubtful; see the notes after them.", "substrate": {"formula": "Mg2Sn", "space_group": "Fm-3m", "lattice_lengths_A": [6.737, 6.737, 6.737], "face": "(111)", "cells_in_the_ending": 1, "outer_planes_before_relaxing": "Mg, Sn at 1.0 Å, Mg at 1.9 Å", "on_the_relaxed_bare_face": "each element's outermost atom lies at a depth of 0.0 Å for Mg and 0.6 Å for Sn", "hse06_gap_eV": 0.04, "r2scan_rvv10_gap_without_spin_orbit_coupling_eV": 0.2, "spin_orbit_coupling_included": true, "bare_ionisation_energy_eV": 3.21, "bare_electron_affinity_eV": 3.17}, "film": {"formula": "SnF3", "space_group": "Fm-3m", "lattice_lengths_A": [8.683, 8.683, 8.683], "face": "(111)", "cells_in_the_ending": 2, "outer_planes_before_relaxing": "Sn, F₆ at 1.4 Å, Sn₂ at 2.5 Å", "on_the_relaxed_bare_face": "each element's outermost atom lies at a depth of 0.0 Å for F and 0.1 Å for Sn", "note": "The lattice lengths are the unstrained crystal's, and the bare levels the strained film's.", "hse06_gap_eV": 3.97, "r2scan_rvv10_gap_without_spin_orbit_coupling_eV": 3.2, "spin_orbit_coupling_included": true, "bare_ionisation_energy_eV": 7.08, "bare_electron_affinity_eV": 3.11}, "fit": "4 cells of SnF₃(111) on 7 of Mg₂Sn(111), with [01-1] along [2-31], in 137.6 Å² and 254 atoms; the film is strained by +2.6% and +2.6% in the plane and −5.6% along its normal", "values": {"valence_offset_eV": -3.84, "conduction_offset_eV": 0.09, "work_of_separation_J_per_m2": 1.12, "shortest_distance_across_A": 1.93, "interface_dipole_eV": 0.03, "alignment": "between types I and II, as the two conduction edges are nearly level"}, "standard_errors": {"valence_offset_eV": 0.2, "conduction_offset_eV": 0.2, "interface_dipole_eV": 0.2}, "definitions": {"valence_offset_eV": "The film's valence edge less the substrate's.", "conduction_offset_eV": "The film's conduction edge less the substrate's.", "work_of_separation_J_per_m2": "The energy to part the interface into two relaxed slabs, with the film still strained.", "shortest_distance_across_A": "The shortest distance between an atom of the substrate and one of the film.", "interface_dipole_eV": "How far joining raises the film's levels against the substrate's, from where a common vacuum level puts them.", "standard_errors": "Rough allowances for tied endings, a field in a slab, charge in r²SCAN's bands or a semimetal's gap on the k-mesh. They aren't statistical, and leave out the method's own error."}, "search": ["the learned potential PET-MAD, with D3's dispersion, relaxed 32 placings, and has a work of separation of 1.26 J/m² for this one", "Mg₂Sn ends, before relaxing and in one cell of its face, in Mg, Sn at 1.0 Å, Mg at 1.9 Å", "SnF₃(111) is made neutral by a partly filled outer plane, and ends, before relaxing and in 2 cells of its face, in Sn, F₆ at 1.4 Å, Sn₂ at 2.5 Å"], "other_endings": [], "bonding": "shortest distance across 1.93 Å (F–Mg, the film's atom first); contacts within 1.17 times their covalent radii and 0.7 Å of both atoms' shortest: F–Mg 8.0 per nm² at 1.93–2.00 Å, Sn–Mg 1.5 per nm² at 2.89–2.91 Å, Sn–Sn 2.9 per nm² at 3.01–3.15 Å", "structure": {"cell_A": [[-2.382, 12.377, 0.0], [-9.528, -8.252, 0.0], [0.0, 0.0, 53.76]], "symbols": "Mg Sn Mg Mg Sn Mg Mg Sn Mg Mg Sn Mg Mg Sn Mg Mg Sn Mg Mg Sn Mg Mg Sn Mg Mg Sn Mg Mg Sn Mg Mg Sn Mg Mg Sn Mg Mg Sn Mg Mg Sn Mg Mg Sn Mg Mg Sn Mg Mg Sn Mg Mg Sn Mg Mg Sn Mg Mg Sn Mg Mg Sn Mg Mg Sn Mg Mg Sn Mg Mg Sn Mg Mg Sn Mg Mg Sn Mg Mg Sn Mg Mg Sn Mg Mg Sn Mg Mg Sn Mg Mg Sn Mg Mg Sn Mg Mg Sn Mg Mg Sn Mg Mg Sn Mg Mg Sn Mg Mg Sn Mg Mg Sn Mg Mg Sn Mg Mg Sn Mg Mg Sn Mg Mg Sn Mg Sn F F F F F F Sn Sn F F F F F F Sn Sn F F F F F F Sn Sn F F F F F F Sn Sn F F F F F F Sn Sn F F F F F F Sn Sn F F F F F F Sn Sn F F F F F F Sn Sn F F F F F F Sn Sn F F F F F F Sn Sn F F F F F F Sn Sn F F F F F F Sn Sn F F F F F F Sn Sn F F F F F F Sn Sn F F F F F F Sn Sn F F F F F F Sn", "substrate_atoms": 126, "positions_from_the_learned_potential_A": [[-7.14, -4.13, 6.84], [-4.76, -2.75, 7.49], [-7.14, -1.38, 8.58], [-4.76, -2.75, 10.47], [-7.15, -1.38, 11.47], [-7.15, -4.13, 12.44], [-7.15, -1.38, 14.39], [-7.15, -4.13, 15.36], [-4.76, -2.75, 16.33], [-7.15, -4.13, 18.28], [-4.76, -2.75, 19.25], [-7.15, -1.38, 20.22], [-4.76, -2.75, 22.17], [-7.15, -1.38, 23.14], [-7.13, -4.15, 24.25], [-7.17, -1.41, 26.13], [-7.2, -4.07, 27.2], [-4.73, -2.77, 28.14], [-9.53, -0.0, 6.84], [-7.15, 1.37, 7.49], [-9.53, 2.75, 8.58], [-7.14, 1.37, 10.47], [-9.53, 2.75, 11.47], [-9.53, -0.0, 12.44], [-9.53, 2.75, 14.39], [-9.53, -0.0, 15.36], [-7.15, 1.38, 16.33], [-9.53, -0.0, 18.28], [-7.15, 1.38, 19.25], [-9.53, 2.75, 20.22], [-7.15, 1.38, 22.17], [-9.53, 2.75, 23.14], [-9.52, -0.0, 24.15], [-9.44, 2.7, 25.84], [-9.5, 0.06, 27.04], [-7.04, 0.75, 28.44], [-4.76, -0.0, 6.84], [-2.38, 1.37, 7.49], [-4.76, 2.75, 8.58], [-2.38, 1.37, 10.47], [-4.76, 2.75, 11.47], [-4.76, -0.0, 12.44], [-4.76, 2.75, 14.39], [-4.76, -0.0, 15.36], [-2.38, 1.38, 16.33], [-4.76, -0.0, 18.28], [-2.38, 1.38, 19.25], [-4.76, 2.75, 20.22], [-2.38, 1.38, 22.17], [-4.76, 2.75, 23.14], [-4.75, -0.02, 24.14], [-4.78, 2.69, 25.84], [-4.64, 0.02, 27.04], [-2.18, 1.32, 28.04], [-7.14, 4.13, 6.84], [-4.76, 5.5, 7.49], [-7.14, 6.87, 8.58], [-4.76, 5.5, 10.47], [-7.15, 6.88, 11.47], [-7.15, 4.13, 12.44], [-7.15, 6.88, 14.39], [-7.15, 4.13, 15.36], [-4.76, 5.5, 16.33], [-7.15, 4.13, 18.28], [-4.76, 5.5, 19.25], [-7.15, 6.88, 20.22], [-4.76, 5.5, 22.17], [-7.15, 6.88, 23.14], [-7.13, 4.15, 24.16], [-7.19, 6.82, 26.38], [-7.11, 4.03, 27.1], [-4.25, 6.01, 28.78], [-11.91, 4.13, 6.84], [-9.53, 5.5, 7.49], [-9.53, -5.5, 8.58], [-9.53, 5.5, 10.47], [-9.53, -5.5, 11.47], [0.0, 0.0, 12.44], [-9.53, -5.5, 14.39], [0.0, 0.0, 15.36], [-9.53, 5.5, 16.33], [0.0, 0.0, 18.28], [-9.53, 5.5, 19.25], [-9.53, -5.5, 20.22], [-9.53, 5.5, 22.17], [-9.53, -5.5, 23.14], [-9.51, -8.22, 24.19], [-9.5, -5.41, 26.19], [-11.72, 4.09, 27.13], [-7.68, -6.39, 28.89], [-2.38, 4.13, 6.84], [-9.53, -2.75, 7.49], [-2.38, 6.87, 8.58], [-9.53, -2.75, 10.47], [-2.38, 6.88, 11.47], [-2.38, 4.13, 12.44], [-2.38, 6.88, 14.39], [-2.38, 4.13, 15.36], [-9.53, -2.75, 16.33], [-2.38, 4.13, 18.28], [-9.53, -2.75, 19.25], [-2.38, 6.88, 20.22], [-9.53, -2.75, 22.17], [-2.38, 6.88, 23.14], [-2.41, 4.13, 24.19], [-2.37, 6.85, 26.18], [-2.52, 4.1, 27.1], [-8.84, -2.78, 29.33], [-4.76, 8.25, 6.84], [-2.38, 9.63, 7.49], [-2.38, -1.38, 8.58], [-2.38, 9.63, 10.47], [-2.38, -1.38, 11.47], [-4.76, 8.25, 12.44], [-2.38, -1.38, 14.39], [-4.76, 8.25, 15.36], [-2.38, 9.63, 16.33], [-4.76, 8.25, 18.28], [-2.38, 9.63, 19.25], [-2.38, -1.38, 20.22], [-2.38, 9.63, 22.17], [-2.38, -1.38, 23.14], [-4.79, 8.22, 24.21], [-2.25, -1.43, 26.17], [-4.78, 8.24, 27.08], [-2.47, 9.49, 28.17], [-7.95, 2.06, 46.81], [-10.09, 1.5, 46.3], [-3.26, 10.79, 45.77], [-8.26, 2.77, 44.83], [-5.92, 3.27, 45.76], [-2.04, 2.52, 46.65], [-2.85, 8.28, 46.92], [-7.16, 4.56, 44.87], [-2.21, 9.09, 45.32], [-3.82, 8.52, 44.27], [-10.68, -0.73, 44.69], [-9.72, -4.08, 44.87], [-8.72, 5.38, 44.02], [-0.43, 1.91, 43.16], [-11.14, 1.84, 43.75], [-9.41, -2.11, 43.21], [-10.7, 4.2, 43.09], [-1.9, 5.66, 41.88], [-4.45, 6.76, 41.88], [-8.89, -0.13, 41.88], [-0.71, -0.53, 41.88], [-9.21, 2.63, 41.88], [-4.13, 4.0, 41.88], [-8.26, 1.35, 40.72], [-3.49, 5.47, 40.72], [-5.09, 5.29, 39.58], [-2.54, 4.19, 39.56], [-1.67, 0.76, 39.57], [-9.85, 1.16, 39.58], [-3.73, 10.38, 39.56], [-2.86, 6.95, 39.57], [-7.07, 4.78, 38.36], [-2.3, 8.91, 38.36], [-9.05, 4.28, 37.15], [-9.21, -7.0, 37.15], [-6.51, 6.75, 37.14], [-4.29, 8.41, 37.15], [-10.4, -0.81, 37.15], [-11.27, 2.62, 37.14], [-9.45, -2.09, 35.99], [-10.64, 4.1, 35.99], [-0.33, -0.21, 34.84], [-9.69, 2.82, 34.83], [-8.81, -0.62, 34.84], [-1.52, 5.98, 34.84], [-4.92, 6.94, 34.83], [-10.0, 5.57, 34.84], [-8.29, 1.26, 33.66], [-3.54, 5.49, 33.64], [-10.04, 0.53, 32.21], [-3.2, 7.79, 32.46], [-8.59, 5.24, 32.71], [-5.67, 5.15, 32.74], [-2.63, 3.52, 31.88], [-1.18, 5.93, 32.21], [-7.12, 5.41, 31.4], [-1.69, 7.53, 31.24], [-2.89, 6.42, 30.08], [-9.74, -1.19, 29.96], [-10.09, -4.08, 30.03], [-8.5, 5.72, 29.94], [-8.87, -6.38, 30.43], [-2.27, 9.05, 30.06], [-9.3, 2.79, 28.7], [-1.99, -0.0, 46.81], [-4.13, -0.56, 46.3], [-6.83, 0.48, 45.77], [-2.3, 0.71, 44.83], [-9.49, -7.04, 45.76], [-8.0, 4.58, 46.65], [-6.43, -2.03, 46.92], [-1.2, 2.5, 44.87], [-5.78, -1.23, 45.32], [-7.39, -1.79, 44.27], [-4.72, -2.79, 44.69], [-6.15, 6.23, 44.87], [-2.76, 3.31, 44.02], [-6.38, 3.97, 43.16], [-5.18, -0.22, 43.75], [-5.83, 8.2, 43.21], [-4.75, 2.14, 43.09], [-5.48, -4.66, 41.88], [-8.02, -3.56, 41.88], [-2.94, -2.19, 41.88], [-6.67, 1.53, 41.88], [-3.26, 0.57, 41.88], [-7.7, -6.32, 41.88], [-2.3, -0.72, 40.72], [-7.07, -4.84, 40.72], [-8.66, -5.03, 39.58], [-8.49, 6.25, 39.56], [-7.62, 2.82, 39.57], [-3.9, -0.9, 39.58], [-7.3, 0.06, 39.56], [-6.43, -3.37, 39.57], [-1.11, 2.72, 38.36], [-5.88, -1.41, 38.36], [-3.09, 2.22, 37.15], [-5.64, 3.32, 37.15], [-10.08, -3.57, 37.14], [-7.86, -1.91, 37.15], [-4.45, -2.87, 37.15], [-5.32, 0.56, 37.14], [-5.88, 8.22, 35.99], [-4.68, 2.03, 35.99], [-6.28, 1.85, 34.84], [-3.73, 0.75, 34.83], [-5.24, 9.7, 34.84], [-5.09, -4.34, 34.84], [-8.49, -3.37, 34.83], [-4.05, 3.51, 34.84], [-2.33, -0.63, 33.68], [-6.93, -4.91, 33.59], [-4.44, -0.45, 31.95], [-7.23, -0.47, 32.62], [-1.3, 1.08, 32.46], [-9.29, -4.86, 32.64], [-7.26, 7.32, 31.77], [-5.75, -2.76, 32.86], [-0.98, 2.68, 31.32], [-6.01, -1.48, 31.44], [-7.52, -2.64, 30.76], [-4.91, -2.39, 30.03], [-5.67, 5.76, 30.04], [-1.96, 1.63, 29.91], [-7.14, 3.51, 30.99], [-6.69, -0.17, 30.06], [-4.88, 2.84, 28.69]], "relaxed_positions_A": [[-7.14, -4.13, 6.84], [-4.76, -2.75, 7.49], [-7.14, -1.38, 8.58], [-4.76, -2.75, 10.47], [-7.15, -1.38, 11.47], [-7.15, -4.13, 12.44], [-7.15, -1.38, 14.39], [-7.15, -4.13, 15.36], [-4.76, -2.75, 16.33], [-7.15, -4.13, 18.28], [-4.76, -2.75, 19.25], [-7.15, -1.38, 20.22], [-4.76, -2.75, 22.17], [-7.15, -1.38, 23.14], [-7.15, -4.14, 24.22], [-7.13, -1.4, 26.09], [-7.18, -4.07, 27.19], [-4.74, -2.75, 28.11], [-9.53, -0.0, 6.84], [-7.15, 1.37, 7.49], [-9.53, 2.75, 8.58], [-7.14, 1.37, 10.47], [-9.53, 2.75, 11.47], [-9.53, 0.0, 12.44], [-9.53, 2.75, 14.39], [-9.53, 0.0, 15.36], [-7.15, 1.38, 16.33], [-9.53, 0.0, 18.28], [-7.15, 1.38, 19.25], [-9.53, 2.75, 20.22], [-7.15, 1.38, 22.17], [-9.53, 2.75, 23.14], [-9.52, -0.02, 24.13], [-9.4, 2.63, 25.87], [-9.52, -0.04, 27.11], [-7.02, 0.79, 28.35], [-4.76, -0.0, 6.84], [-2.38, 1.37, 7.49], [-4.76, 2.75, 8.58], [-2.38, 1.37, 10.47], [-4.76, 2.75, 11.47], [-4.76, 0.0, 12.44], [-4.76, 2.75, 14.39], [-4.76, 0.0, 15.36], [-2.38, 1.38, 16.33], [-4.76, 0.0, 18.28], [-2.38, 1.38, 19.25], [-4.76, 2.75, 20.22], [-2.38, 1.38, 22.17], [-4.76, 2.75, 23.14], [-4.75, -0.02, 24.11], [-4.79, 2.65, 25.86], [-4.61, -0.03, 27.03], [-2.18, 1.31, 28.04], [-7.14, 4.13, 6.84], [-4.76, 5.5, 7.49], [-7.14, 6.87, 8.58], [-4.76, 5.5, 10.47], [-7.15, 6.88, 11.47], [-7.15, 4.13, 12.44], [-7.15, 6.88, 14.39], [-7.15, 4.13, 15.36], [-4.76, 5.5, 16.33], [-7.15, 4.13, 18.28], [-4.76, 5.5, 19.25], [-7.15, 6.88, 20.22], [-4.76, 5.5, 22.17], [-7.15, 6.88, 23.14], [-7.13, 4.14, 24.14], [-7.2, 6.85, 26.26], [-7.11, 4.08, 27.16], [-4.3, 6.0, 28.71], [-11.91, 4.13, 6.84], [-9.53, 5.5, 7.49], [-9.53, -5.5, 8.58], [-9.53, 5.5, 10.47], [-9.53, -5.5, 11.47], [0.0, 0.0, 12.44], [-9.53, -5.5, 14.39], [0.0, 0.0, 15.36], [-9.53, 5.5, 16.33], [0.0, 0.0, 18.28], [-9.53, 5.5, 19.25], [-9.53, -5.5, 20.22], [-9.53, 5.5, 22.17], [-9.53, -5.5, 23.14], [-9.49, -8.24, 24.17], [-9.49, -5.44, 26.16], [-11.7, 4.08, 27.15], [-7.67, -6.4, 28.84], [-2.38, 4.13, 6.84], [-9.53, -2.75, 7.49], [-2.38, 6.87, 8.58], [-9.53, -2.75, 10.47], [-2.38, 6.88, 11.47], [-2.38, 4.13, 12.44], [-2.38, 6.88, 14.39], [-2.38, 4.13, 15.36], [-9.53, -2.75, 16.33], [-2.38, 4.13, 18.28], [-9.53, -2.75, 19.25], [-2.38, 6.88, 20.22], [-9.53, -2.75, 22.17], [-2.38, 6.88, 23.14], [-2.41, 4.12, 24.16], [-2.43, 6.85, 26.13], [-2.5, 4.1, 27.13], [-8.89, -2.66, 29.14], [-4.76, 8.25, 6.84], [-2.38, 9.63, 7.49], [-2.38, -1.38, 8.58], [-2.38, 9.63, 10.47], [-2.38, -1.38, 11.47], [-4.76, 8.25, 12.44], [-2.38, -1.38, 14.39], [-4.76, 8.25, 15.36], [-2.38, 9.63, 16.33], [-4.76, 8.25, 18.28], [-2.38, 9.63, 19.25], [-2.38, -1.38, 20.22], [-2.38, 9.63, 22.17], [-2.38, -1.38, 23.14], [-4.78, 8.23, 24.17], [-2.23, -1.43, 26.12], [-4.8, 8.26, 27.07], [-2.48, 9.5, 28.15], [-7.97, 2.09, 46.71], [-10.11, 1.53, 46.21], [-3.28, 10.82, 45.67], [-8.28, 2.8, 44.73], [-5.94, 3.3, 45.66], [-2.06, 2.55, 46.56], [-2.87, 8.31, 46.82], [-7.18, 4.59, 44.77], [-2.23, 9.11, 45.22], [-3.84, 8.55, 44.17], [-10.7, -0.7, 44.59], [-9.74, -4.06, 44.77], [-8.74, 5.4, 43.92], [-0.44, 1.94, 43.07], [-11.16, 1.87, 43.66], [-9.43, -2.08, 43.11], [-10.72, 4.23, 43.0], [-1.92, 5.68, 41.79], [-4.47, 6.78, 41.79], [-8.91, -0.1, 41.78], [-0.73, -0.5, 41.79], [-9.23, 2.66, 41.79], [-4.15, 4.02, 41.78], [-8.28, 1.37, 40.63], [-3.51, 5.5, 40.63], [-5.11, 5.32, 39.48], [-2.56, 4.22, 39.47], [-1.69, 0.78, 39.48], [-9.87, 1.19, 39.48], [-3.75, 10.41, 39.47], [-2.88, 6.97, 39.48], [-7.09, 4.81, 38.26], [-2.32, 8.94, 38.26], [-9.07, 4.31, 37.05], [-9.23, -6.97, 37.05], [-6.53, 6.77, 37.05], [-4.31, 8.43, 37.05], [-10.42, -0.78, 37.05], [-11.29, 2.65, 37.05], [-9.47, -2.07, 35.89], [-10.66, 4.12, 35.89], [-0.35, -0.19, 34.75], [-9.7, 2.84, 34.73], [-8.83, -0.59, 34.74], [-1.54, 6.0, 34.75], [-4.94, 6.97, 34.73], [-10.02, 5.6, 34.74], [-8.34, 1.26, 33.51], [-3.52, 5.48, 33.5], [-10.13, 0.5, 32.3], [-3.26, 7.77, 32.46], [-8.54, 5.24, 32.74], [-5.66, 5.13, 32.71], [-2.6, 3.56, 31.9], [-1.3, 5.94, 32.2], [-7.11, 5.41, 31.38], [-1.76, 7.54, 31.21], [-2.96, 6.43, 30.06], [-9.75, -1.13, 30.05], [-10.02, -3.99, 30.05], [-8.51, 5.79, 30.0], [-8.86, -6.35, 30.41], [-2.33, 9.08, 30.08], [-9.33, 2.78, 28.77], [-2.01, 0.03, 46.71], [-4.15, -0.54, 46.21], [-6.85, 0.5, 45.67], [-2.32, 0.73, 44.73], [-9.51, -7.02, 45.66], [-8.02, 4.61, 46.56], [-6.45, -2.01, 46.82], [-1.22, 2.53, 44.77], [-5.8, -1.2, 45.22], [-7.41, -1.77, 44.17], [-4.74, -2.77, 44.59], [-6.17, 6.26, 44.77], [-2.78, 3.34, 43.92], [-6.4, 4.0, 43.07], [-5.2, -0.2, 43.66], [-5.85, 8.23, 43.11], [-4.77, 2.16, 43.0], [-5.5, -4.63, 41.79], [-8.04, -3.53, 41.79], [-2.96, -2.17, 41.78], [-6.69, 1.56, 41.79], [-3.28, 0.59, 41.79], [-7.72, -6.29, 41.78], [-2.32, -0.69, 40.63], [-7.09, -4.82, 40.63], [-8.68, -5.0, 39.48], [-8.51, 6.28, 39.47], [-7.64, 2.85, 39.48], [-3.92, -0.87, 39.48], [-7.32, 0.09, 39.47], [-6.45, -3.34, 39.48], [-1.13, 2.75, 38.26], [-5.89, -1.38, 38.26], [-3.11, 2.25, 37.05], [-5.66, 3.34, 37.05], [-10.1, -3.54, 37.05], [-7.88, -1.88, 37.05], [-4.47, -2.84, 37.05], [-5.34, 0.58, 37.05], [-5.9, 8.25, 35.89], [-4.7, 2.06, 35.89], [-6.3, 1.88, 34.75], [-3.75, 0.78, 34.73], [-5.26, 9.72, 34.74], [-5.11, -4.31, 34.75], [-8.51, -3.35, 34.73], [-4.07, 3.53, 34.74], [-2.37, -0.54, 33.52], [-6.88, -4.91, 33.43], [-4.44, -0.48, 32.02], [-7.22, -0.43, 32.6], [-1.37, 1.15, 32.47], [-9.3, -4.88, 32.66], [-7.28, 7.3, 31.88], [-5.87, -2.74, 32.78], [-0.96, 2.74, 31.27], [-6.03, -1.44, 31.36], [-7.54, -2.53, 30.61], [-4.88, -2.36, 30.02], [-5.67, 5.86, 30.08], [-1.96, 1.66, 29.93], [-7.15, 3.51, 31.03], [-6.61, -0.03, 30.07], [-4.85, 2.87, 28.74]], "largest_force_eV_per_A": 0.05}, "notes_on_the_results": {"warnings": ["r²SCAN all but closes Mg₂Sn's gap, so its edges are less sure.", "SnF₃'s bare levels, and so the dipole, are those of its partly filled plane, and may be far from a real surface's. So may the line-up, where the crystals hardly bond.", "In r²SCAN's narrower gaps the two crystals' bands overlap, so charge that passes between them may make the offsets too small.", "The joined cell has rearranged, moving an atom of Mg in Mg₂Sn by 1.3 Å and an atom of F in SnF₃ by 2.5 Å, and another search could end elsewhere.", "The crystals have begun to react or mix, and the values include that. These atoms have lost at least half of their shortest bonds to their own crystal, and are bonded to the other: 2 Sn of SnF₃ (from F to Mg).", "Alone, the slab of SnF₃ has rearranged, moving an atom of F by 2.2 Å. Its bare levels are that slab's, and the work is measured against it.", "In the joined cell, through much of the slab of SnF₃, some distances between neighbours have changed by about 0.7 Å beyond any strain, so it may no longer have the structure that is named."]}, "run_times": ["structure search with the learned potential PET-MAD and D3 (254 atoms): 1,105 s on 16 vCPUs (AMD EPYC).", "r²SCAN+rVV10 potentials and edges of a bulk crystal in our DFT code, 2 runs (3 to 8 atoms): 4 to 5 s each on 16 vCPUs (AMD EPYC).", "HSE06 band edges of a bulk crystal in our DFT code, 2 runs (3 to 8 atoms): 6 to 7 s each on 16 vCPUs (AMD EPYC).", "r²SCAN+rVV10 relaxation of a slab in our DFT code, 3 runs (126 to 254 atoms): 68 to 1,684 s each on 16 vCPUs (AMD EPYC, Intel Xeon).", "r²SCAN+rVV10 single point of a slab in our DFT code, 3 runs (126 to 254 atoms): 75 to 406 s each on 16 vCPUs (AMD EPYC)."]}